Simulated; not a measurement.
{"formula": "Li2MgPd4Al", "space_group": "R-3m", "property": "orbital make-up of the electronic states", "method": {"name": "r²SCAN, with Löwdin's projections of the states", "program": "our DFT code", "known_error": "In our tests on 61 crystals, our DFT code and VASP agreed within 0.05 eV on a centre and 1 point on a share nine times in ten, but another choice of orbitals often changes a share by 10 to 60% of itself, and typically moves a centre by 0.1 eV, or by 0.3 for an early metal's d and 0.7 for a metal's p."}, "notes": ["Our DFT code projects the states on free atoms' orbitals, made orthogonal by Löwdin's method, and our own script averages over energy, so counts and shares are approximate.", "A shell's centre is the mean energy of the middle 80% of its filled states, over all its element's atoms, and its marks are the means around their 10% and 90% points. Its count includes its share of the bonds, so a formally empty shell has one too.", "Energies are from the Fermi level, and states are counted down to −12 eV, or −17 for Al 3p. A shell may have gaps between its marks, so its centre is a mean and needn't be a level. Weight in a distant band can pull a mark far out, and the centre too.", "Densities of states are of both spins, and are converged to about 5%, except beside narrow peaks and in dips. Those at the Fermi level are averaged over about 0.1 eV, so beside a steep edge they take in its tail."], "caution": "Some of these results are doubtful; see the notes after them.", "structure": {"cell": {"a": 4.278, "c": 20.958}, "sites": [["Li", "6c", 0, 0, 0.2507], ["Mg", "3a", 0, 0, 0], ["Pd", "6c", 0, 0, 0.1282], ["Pd", "6c", 0, 0, 0.3786], ["Al", "3b", 0, 0, 0.5]], "relaxed_in": "r²SCAN", "starting_structure": "a guess, made by putting other elements into another crystal's structure, and relaxing or resizing it with learned potentials"}, "values": {"filled_shells": {"Pd 4d": {"electrons_per_atom": 9.5, "centre_eV": -3.41, "lower_mark_eV": -4.8, "upper_mark_eV": -2.2}, "Al 3p": {"electrons_per_atom": 2.3, "centre_eV": -3.54, "lower_mark_eV": -5.6, "upper_mark_eV": -0.6}}, "states_at_the_fermi_level_per_eV_per_atom": 0.3, "mean_states_per_eV_per_atom_in_ranges_from_the_fermi_level": {"−1.5 to 0 eV": 0.21, "−0.3 to 0 eV": 0.18, "0 to 0.3 eV": 0.41, "0 to 1.5 eV": 0.32}, "shares_at_the_fermi_level_percent": {"Pd 4d": 34, "Al 3p": 24, "the rest": 42}, "states_at_the_fermi_level_per_eV_per_atom_of_its_element": {"Pd 4d": 0.21, "Al 3p": 0.58}}, "ground_state": {"method": "r²SCAN", "program": "our DFT code", "energy_above_hull_meV_per_atom": 0, "magnetic_order": "none"}, "notes_on_the_results": {"notes": ["Within 1.5 eV of the Fermi level the density of states, per eV and atom and averaged over about 0.1 eV, is highest (0.43) at the lower end of that range. Within 1.5 eV of the Fermi level it is lowest (0.16) at −0.25 eV.", "The rest of the states lies in shells that aren't named, such as most elements' outer s, or in no orbital, as between the atoms. At the Fermi level it is so large that the named shells are a poor description. Most metals' empty p shells aren't projected on, so their neighbours' counts and shares take in part of that weight."]}, "run_times": {"this_property": ["Our DFT code, r²SCAN single point with density of states (8 atoms, 10×10×10 k-mesh, 18×18×18 k-mesh for the density of states): 26 s on 16 vCPUs (Intel Xeon)."]}}